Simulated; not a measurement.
{"material": "I-42d AgInS₂(110) on Pm-3m Ca₃SnO(110)", "family": "junctions of semiconductors and insulators", "design": {"substrate": "Ca3SnO", "film": "AgInS2", "fit": 1}, "method": "One abrupt interface between two stoichiometric slabs in vacuum, at 0 K, with the film strained to the substrate. Indices are on the axes of each space group's standard setting. Each crystal was relaxed beforehand in r²SCAN+rVV10 in VASP. The learned potential PET-MAD ranked its faces and endings, and with D3 chose the arrangement, and but for magnetic metals and some other magnets set the film's thinning and inner displacements and each slab's far face, which DFT holds as they are. r²SCAN+rVV10 in our DFT code (PAW, 480 eV, dipole correction) relaxed up to 6 Å on each side of the interface, and the same atoms of each slab alone, for up to three pairs of endings. The values are those of the pair with the highest work of separation less the cost of its two cuts, which is the potential's less what the bare slabs gain in DFT. Band edges are those of the unstrained bulk crystals in HSE06, plus any spin–orbit shift from r²SCAN in VASP, lined up by the atoms' potentials in each slab's middle, and followed to the interface along any field there.", "check_against_measurements": {"summary": "The valence offsets were compared with published measurements on 103 pairs, whatever face was measured, and the conduction offsets on 40, many of them derived from measured gaps. They were 0.91 and 0.93 eV off (root mean square). Half of the valence offsets were within 0.38 eV, but 19 missed by over 1 eV, and the worst by 3.9 eV. Sorted afterwards, those with a face that is said to be made neutral by a partly filled plane, or with a warning of a field, did no better than predicting no change, and those with a gap of over 6 eV were about 1.2 eV off. The work and the dipole are unchecked. About a fifth of the library was added after this comparison: most of its magnets, ordered alloys and semimetals, every crystal of over 24 atoms, and those with Pr, Nd or a noble gas.", "properties": {"valence offset": {"bar": "missed, with a mean error in a change of 0.92 eV, against a bar of 0.35 and 1.76 for predicting no change", "least_change_taken_as_resolved": "0.95 eV"}, "conduction offset": {"bar": "missed, with a mean error in a change of 0.70 eV, against a bar of 0.35 and 1.42 for predicting no change", "least_change_taken_as_resolved": "0.95 eV"}}}, "known_limit": "Our DFT code often warns that a k-mesh, which is shifted off Γ, lacks the crystal's symmetry. For 107 bulk crystals with that warning, the HSE06 gaps were within 0.1 eV of VASP's. Its effect on the slabs is untested.", "warnings": ["Nothing tests how far the two crystals would react in time, or whether this interface could be grown. Other faces, endings or oxygen contents can give very different values."], "caution": "Some of these results are doubtful; see the notes after them.", "substrate": {"formula": "Ca3SnO", "space_group": "Pm-3m", "lattice_lengths_A": [4.809, 4.809, 4.809], "face": "(110)", "cells_in_the_ending": 1, "outer_planes_before_relaxing": "Ca, CaSnO at 1.7 Å (the cut goes through a plane of Ca₂, and leaves it partly filled, with Ca)", "on_the_relaxed_bare_face": "each element's outermost atom lies at a depth of 0.0 Å for Ca, 1.4 Å for O and 1.4 Å for Sn", "hse06_gap_eV": 0.24, "r2scan_rvv10_gap_without_spin_orbit_coupling_eV": 0.12, "spin_orbit_coupling_included": true, "bare_ionisation_energy_eV": 1.85, "bare_electron_affinity_eV": 1.61}, "film": {"formula": "AgInS2", "space_group": "I-42d", "lattice_lengths_A": [5.877, 5.877, 11.228], "face": "(110)", "cells_in_the_ending": 1, "outer_planes_before_relaxing": "AgInS₂, AgInS₂ at 2.1 Å", "on_the_relaxed_bare_face": "each element's outermost atom lies at a depth of 0.0 Å for S, 1.0 Å for Ag and 1.0 Å for In", "note": "The lattice lengths are the unstrained crystal's, and the bare levels the strained film's.", "hse06_gap_eV": 1.45, "r2scan_rvv10_gap_without_spin_orbit_coupling_eV": 0.78, "spin_orbit_coupling_included": true, "bare_ionisation_energy_eV": 6.38, "bare_electron_affinity_eV": 4.92}, "fit": "2 cells of AgInS₂(110) on 3 of Ca₃SnO(110), with [1-10] along [1-11], in 98.1 Å² and 193 atoms; the film is strained by +4.9% and +0.2% in the plane and −3.2% along its normal", "values": {"valence_offset_eV": -1.83, "conduction_offset_eV": -0.62, "work_of_separation_J_per_m2": 1.6, "shortest_distance_across_A": 2.63, "interface_dipole_eV": 2.7, "alignment": "a broken gap (type III), with the lower conduction edge in AgInS₂ and the higher valence edge in Ca₃SnO"}, "standard_errors": {"valence_offset_eV": 0.2, "conduction_offset_eV": 0.2, "interface_dipole_eV": 0.2}, "definitions": {"valence_offset_eV": "The film's valence edge less the substrate's.", "conduction_offset_eV": "The film's conduction edge less the substrate's.", "work_of_separation_J_per_m2": "The energy to part the interface into two relaxed slabs, with the film still strained.", "shortest_distance_across_A": "The shortest distance between an atom of the substrate and one of the film.", "interface_dipole_eV": "How far joining raises the film's levels against the substrate's, from where a common vacuum level puts them.", "standard_errors": "Rough allowances for tied endings, a field in a slab, charge in r²SCAN's bands or a semimetal's gap on the k-mesh. They aren't statistical, and leave out the method's own error."}, "search": ["the learned potential PET-MAD, with D3's dispersion, relaxed 32 placings, and has a work of separation of 1.57 J/m² for this one", "Ca₃SnO ends, before relaxing and in one cell of its face, in Ca, CaSnO at 1.7 Å (the cut goes through a plane of Ca₂, and leaves it partly filled, with Ca)", "AgInS₂ ends, before relaxing and in one cell of its face, in AgInS₂, AgInS₂ at 2.1 Å"], "other_endings": [], "bonding": "shortest distance across 2.63 Å (Ag–Sn, the film's atom first); contacts within 1.17 times their covalent radii and 0.7 Å of both atoms' shortest: Ag–Sn 1.0 per nm² at 2.63 Å, S–Ca 12.2 per nm² at 2.67–3.25 Å, In–Sn 2.0 per nm² at 2.76–2.82 Å, Ag–Ca 2.0 per nm² at 3.14–3.31 Å", "structure": {"cell_A": [[4.809, 6.801, 0.0], [-9.618, 6.801, 0.0], [0.0, 0.0, 60.48]], "symbols": "Ca Ca Sn O Ca Ca Ca Sn O Ca Ca Ca Sn O Ca Ca Ca Sn O Ca Ca Ca Sn O Ca Ca Ca Sn O Ca Ca Ca Sn O Ca Ca Ca Sn O Ca Ca Ca Sn O Ca Ca Ca Sn O Ca Ca Ca Sn O Ca Ca Ca Sn O Ca Ca Ca Sn O Ca Ca Ca Sn O Ca Ca Ca Sn O Ca Ca Ca Sn O Ca Ca Ca Sn O Ca Ca Ca Sn O Ca Ca Ca Sn O Ca Ca Ca Sn O Ca Ca Ca Sn O Ca S Ag In S S Ag In S S Ag In S S Ag In S S Ag In S S Ag In S S Ag In S S Ag In S S Ag In S S Ag In S S Ag In S S Ag In S S Ag In S S Ag In S S Ag In S S Ag In S S Ag In S S Ag In S S Ag In S S Ag In S S Ag In S S Ag In S", "substrate_atoms": 105, "positions_from_the_learned_potential_A": [[-7.22, 5.44, 7.72], [-4.81, 10.11, 9.02], [-4.81, 6.73, 9.12], [-2.41, 10.4, 9.07], [-2.41, 8.42, 10.56], [-2.41, 11.82, 10.9], [-4.81, 6.83, 12.46], [-4.81, 10.16, 12.48], [-2.41, 6.8, 12.49], [-2.4, 11.9, 14.15], [-2.4, 8.5, 14.15], [-4.81, 10.2, 15.85], [-4.81, 6.8, 15.85], [-2.4, 10.2, 15.85], [-2.4, 8.5, 17.55], [-2.4, 11.9, 17.55], [-4.81, 6.8, 19.25], [-4.81, 10.2, 19.25], [-2.4, 6.8, 19.25], [-7.21, 5.1, 20.95], [-2.4, 8.5, 20.95], [-4.81, 10.2, 22.65], [-4.81, 6.8, 22.65], [-2.4, 10.2, 22.65], [-2.4, 8.5, 24.35], [-2.4, 11.9, 24.35], [-4.81, 6.81, 25.99], [-4.83, 10.21, 25.98], [-2.41, 6.78, 25.95], [-2.4, 11.87, 27.66], [-2.42, 8.44, 27.73], [-4.6, 10.07, 29.53], [-4.72, 6.65, 29.17], [-2.37, 10.21, 29.05], [-7.08, 5.37, 31.38], [2.4, 5.44, 7.72], [-0.0, 3.31, 9.02], [-4.81, 13.53, 9.12], [2.4, 3.6, 9.07], [-7.21, 8.42, 10.56], [2.4, 5.02, 10.9], [-0.0, 0.03, 12.46], [-0.0, 3.36, 12.48], [-7.22, 6.8, 12.49], [2.4, 5.1, 14.15], [-7.21, 8.5, 14.15], [0.0, 3.4, 15.85], [0.0, 0.0, 15.85], [2.4, 3.4, 15.85], [-7.21, 8.5, 17.55], [2.4, 5.1, 17.55], [0.0, 0.0, 19.25], [-0.0, 3.4, 19.25], [-7.21, 6.8, 19.25], [2.4, 5.1, 20.95], [-7.21, 8.5, 20.95], [-0.0, 3.4, 22.65], [0.0, 0.0, 22.65], [2.4, 3.4, 22.65], [-7.21, 8.5, 24.35], [2.4, 5.1, 24.35], [0.0, 0.06, 26.07], [0.02, 3.41, 26.04], [-7.22, 6.82, 25.98], [2.47, 5.04, 27.83], [-7.12, 8.49, 27.95], [-0.01, 3.31, 29.43], [-4.71, 13.44, 29.31], [2.43, 3.48, 29.44], [2.4, 4.53, 31.54], [-2.41, 5.44, 7.72], [-0.0, 10.11, 9.02], [-0.0, 6.73, 9.12], [-2.41, 3.6, 9.07], [2.4, 8.42, 10.56], [-2.41, 5.02, 10.9], [-0.0, 6.83, 12.46], [-0.0, 10.16, 12.48], [2.4, 6.8, 12.49], [-2.4, 5.1, 14.15], [-2.4, 1.7, 14.15], [0.0, 10.2, 15.85], [0.0, 6.8, 15.85], [-2.4, 3.4, 15.85], [-2.4, 1.7, 17.55], [-2.4, 5.1, 17.55], [0.0, 6.8, 19.25], [-4.81, 3.4, 19.25], [2.4, 6.8, 19.25], [-2.4, 5.1, 20.95], [-2.4, 1.7, 20.95], [-4.81, 3.4, 22.65], [0.0, 6.8, 22.65], [-2.4, 3.4, 22.65], [-2.4, 1.7, 24.35], [-2.4, 5.1, 24.35], [-0.0, 6.8, 26.06], [0.02, 10.16, 25.94], [2.39, 6.79, 26.08], [-2.43, 5.0, 27.69], [2.38, 8.42, 27.97], [-0.08, 10.12, 29.3], [-0.18, 6.67, 29.49], [-2.42, 3.43, 29.32], [-2.61, 4.56, 31.38], [0.13, 3.81, 52.76], [-0.27, 1.61, 51.76], [-5.22, 4.83, 51.73], [2.37, 7.19, 52.26], [-3.46, 3.81, 50.35], [-0.9, 4.52, 50.59], [1.19, 8.14, 50.32], [-8.31, 7.14, 50.25], [2.44, 7.22, 48.35], [-4.86, 4.68, 48.36], [-0.01, 1.21, 48.33], [-0.01, 3.71, 48.29], [-8.44, 7.12, 46.34], [1.15, 8.05, 46.32], [-1.22, 4.63, 46.31], [-3.57, 3.81, 46.28], [0.04, 3.8, 44.34], [-0.06, 1.25, 44.3], [-4.83, 4.63, 44.3], [2.38, 7.12, 44.27], [-3.63, 3.72, 42.32], [-1.25, 4.65, 42.3], [1.18, 8.03, 42.29], [-8.38, 7.21, 42.26], [2.44, 7.2, 40.31], [-4.86, 4.65, 40.28], [-0.02, 1.23, 40.28], [-0.03, 3.72, 40.25], [-8.44, 7.12, 38.3], [1.15, 8.05, 38.28], [-1.22, 4.63, 38.27], [-3.57, 3.81, 38.24], [0.19, 3.65, 36.48], [0.04, 0.49, 36.07], [-4.75, 4.65, 36.22], [2.34, 7.16, 36.21], [-3.17, 3.81, 34.51], [-0.93, 5.11, 34.77], [1.17, 8.19, 34.22], [-8.53, 6.73, 33.81], [2.07, 7.26, 32.13], [0.78, 2.54, 34.27], [-0.32, 0.9, 31.83], [-0.14, 3.48, 32.13], [-2.28, 10.61, 52.76], [-2.67, 8.41, 51.76], [1.99, 4.83, 51.73], [-4.84, 7.19, 52.26], [-5.86, 10.61, 50.35], [-3.3, 11.32, 50.59], [-6.02, 8.14, 50.32], [-1.09, 7.14, 50.25], [-4.77, 7.22, 48.35], [2.35, 4.68, 48.36], [-2.41, 8.01, 48.33], [-2.42, 10.51, 48.29], [-1.23, 7.12, 46.34], [-6.06, 8.05, 46.32], [-3.63, 11.43, 46.31], [-5.98, 10.61, 46.28], [-2.37, 10.6, 44.34], [-2.46, 8.05, 44.3], [2.38, 4.63, 44.3], [-4.84, 7.12, 44.27], [-6.04, 10.52, 42.32], [-3.66, 11.45, 42.3], [-6.03, 8.03, 42.29], [-1.17, 7.21, 42.26], [-4.77, 7.2, 40.31], [2.35, 4.65, 40.28], [-2.42, 8.03, 40.28], [-2.43, 10.52, 40.25], [-1.23, 7.12, 38.3], [-6.06, 8.05, 38.28], [-3.63, 11.43, 38.27], [-5.98, 10.61, 38.24], [-2.3, 10.55, 36.32], [-2.54, 7.92, 36.19], [2.45, 4.7, 36.27], [-4.95, 7.12, 36.18], [-6.39, 10.37, 34.2], [-3.79, 10.85, 34.37], [-5.99, 7.69, 33.95], [-1.2, 7.42, 34.04], [-3.68, 9.85, 32.07], [-4.81, 7.61, 31.6], [-1.61, 8.3, 31.58], [-5.11, 3.63, 31.92]], "relaxed_positions_A": [[-7.22, 5.44, 7.72], [-4.81, 10.11, 9.02], [-4.81, 6.73, 9.12], [-2.41, 10.4, 9.07], [-2.41, 8.42, 10.56], [-2.41, 11.82, 10.9], [-4.81, 6.83, 12.46], [-4.81, 10.16, 12.48], [-2.41, 6.8, 12.49], [-2.4, 11.9, 14.15], [-2.4, 8.5, 14.15], [-4.81, 10.2, 15.85], [-4.81, 6.8, 15.85], [-2.4, 10.2, 15.85], [-2.4, 8.5, 17.55], [-2.4, 11.9, 17.55], [-4.81, 6.8, 19.25], [-4.81, 10.2, 19.25], [-2.4, 6.8, 19.25], [-7.21, 5.1, 20.95], [-2.4, 8.5, 20.95], [-4.81, 10.2, 22.65], [-4.81, 6.8, 22.65], [-2.4, 10.2, 22.65], [-2.4, 8.5, 24.35], [-2.4, 11.9, 24.35], [-4.79, 6.83, 25.97], [-4.82, 10.24, 26.01], [-2.4, 6.78, 25.96], [-2.3, 11.92, 27.67], [-2.44, 8.59, 27.58], [-4.53, 10.11, 29.51], [-4.48, 6.68, 29.23], [-2.36, 10.28, 29.05], [-7.11, 5.41, 31.45], [2.4, 5.44, 7.72], [-0.0, 3.31, 9.02], [-4.81, 13.53, 9.12], [2.4, 3.6, 9.07], [-7.21, 8.42, 10.56], [2.4, 5.02, 10.9], [-0.0, 0.03, 12.46], [-0.0, 3.36, 12.48], [-7.22, 6.8, 12.49], [2.4, 5.1, 14.15], [-7.21, 8.5, 14.15], [0.0, 3.4, 15.85], [0.0, 0.0, 15.85], [2.4, 3.4, 15.85], [-7.21, 8.5, 17.55], [2.4, 5.1, 17.55], [0.0, 0.0, 19.25], [0.0, 3.4, 19.25], [-7.21, 6.8, 19.25], [2.4, 5.1, 20.95], [-7.21, 8.5, 20.95], [0.0, 3.4, 22.65], [0.0, 0.0, 22.65], [2.4, 3.4, 22.65], [-7.21, 8.5, 24.35], [2.4, 5.1, 24.35], [0.03, 0.05, 26.06], [0.02, 3.41, 26.11], [-7.18, 6.84, 26.03], [2.52, 5.0, 27.8], [-7.09, 8.52, 27.99], [-0.04, 3.34, 29.48], [-4.68, 13.45, 29.32], [2.38, 3.51, 29.48], [2.56, 4.32, 31.69], [-2.41, 5.44, 7.72], [-0.0, 10.11, 9.02], [-0.0, 6.73, 9.12], [-2.41, 3.6, 9.07], [2.4, 8.42, 10.56], [-2.41, 5.02, 10.9], [-0.0, 6.83, 12.46], [-0.0, 10.16, 12.48], [2.4, 6.8, 12.49], [-2.4, 5.1, 14.15], [-2.4, 1.7, 14.15], [0.0, 10.2, 15.85], [0.0, 6.8, 15.85], [-2.4, 3.4, 15.85], [-2.4, 1.7, 17.55], [-2.4, 5.1, 17.55], [0.0, 6.8, 19.25], [-4.81, 3.4, 19.25], [2.4, 6.8, 19.25], [-2.4, 5.1, 20.95], [-2.4, 1.7, 20.95], [-4.81, 3.4, 22.65], [0.0, 6.8, 22.65], [-2.4, 3.4, 22.65], [-2.4, 1.7, 24.35], [-2.4, 5.1, 24.35], [-0.02, 6.78, 26.03], [0.02, 10.14, 25.97], [2.38, 6.78, 26.13], [-2.5, 4.9, 27.67], [2.42, 8.42, 27.89], [-0.13, 10.03, 29.39], [-1.09, 6.7, 29.76], [-2.49, 3.31, 29.34], [-2.63, 4.36, 31.47], [0.11, 3.72, 52.89], [-0.28, 1.52, 51.88], [-5.24, 4.74, 51.86], [2.36, 7.1, 52.39], [-3.47, 3.72, 50.48], [-0.91, 4.43, 50.72], [1.18, 8.05, 50.45], [-8.32, 7.05, 50.38], [2.43, 7.13, 48.47], [-4.87, 4.59, 48.48], [-0.02, 1.12, 48.45], [-0.02, 3.62, 48.42], [-8.45, 7.03, 46.47], [1.14, 7.96, 46.44], [-1.24, 4.54, 46.44], [-3.58, 3.72, 46.4], [0.02, 3.71, 44.46], [-0.07, 1.16, 44.42], [-4.84, 4.54, 44.43], [2.36, 7.03, 44.39], [-3.65, 3.63, 42.45], [-1.27, 4.56, 42.42], [1.17, 7.94, 42.41], [-8.39, 7.12, 42.38], [2.43, 7.11, 40.44], [-4.88, 4.56, 40.4], [-0.03, 1.14, 40.4], [-0.04, 3.63, 40.37], [-8.45, 7.03, 38.43], [1.14, 7.96, 38.4], [-1.24, 4.54, 38.39], [-3.58, 3.72, 38.36], [0.15, 3.63, 36.56], [0.1, 0.43, 36.15], [-4.75, 4.54, 36.31], [2.38, 7.1, 36.34], [-3.16, 3.68, 34.6], [-0.95, 4.99, 34.72], [1.2, 8.05, 34.33], [-8.54, 6.72, 33.87], [2.07, 7.08, 32.24], [0.77, 2.48, 34.35], [-0.33, 0.84, 31.86], [-0.11, 3.43, 32.18], [-2.29, 10.52, 52.89], [-2.69, 8.32, 51.88], [1.98, 4.74, 51.86], [-4.85, 7.1, 52.39], [-5.88, 10.52, 50.48], [-3.32, 11.24, 50.72], [-6.04, 8.05, 50.45], [-1.11, 7.05, 50.38], [-4.78, 7.13, 48.47], [2.34, 4.59, 48.48], [-2.43, 7.92, 48.45], [-2.43, 10.42, 48.42], [-1.24, 7.03, 46.47], [-6.08, 7.96, 46.44], [-3.64, 11.34, 46.44], [-5.99, 10.52, 46.4], [-2.38, 10.51, 44.46], [-2.47, 7.96, 44.42], [2.37, 4.54, 44.43], [-4.85, 7.03, 44.39], [-6.05, 10.43, 42.45], [-3.67, 11.36, 42.42], [-6.05, 7.94, 42.41], [-1.18, 7.12, 42.38], [-4.79, 7.11, 40.44], [2.33, 4.56, 40.4], [-2.44, 7.94, 40.4], [-2.45, 10.43, 40.37], [-1.24, 7.03, 38.43], [-6.08, 7.96, 38.4], [-3.64, 11.34, 38.39], [-5.99, 10.52, 38.36], [-2.33, 10.51, 36.42], [-2.57, 7.93, 36.36], [2.41, 4.64, 36.42], [-4.93, 7.01, 36.34], [-6.4, 10.3, 34.39], [-3.84, 10.94, 34.5], [-5.9, 7.63, 34.08], [-1.2, 7.39, 34.25], [-3.86, 9.99, 32.14], [-4.88, 7.61, 31.66], [-1.76, 8.39, 31.91], [-5.18, 3.65, 32.03]], "largest_force_eV_per_A": 0.042}, "notes_on_the_results": {"warnings": ["Ca₃SnO's bare levels, and so the dipole, are those of its partly filled plane, and may be far from a real surface's. So may the line-up, where the crystals hardly bond.", "r²SCAN all but closes Ca₃SnO's gap, so its edges are less sure.", "In r²SCAN's narrower gaps the two crystals' bands overlap, so charge that passes between them may make the offsets too small.", "The joined cell has rearranged, moving an atom of Ag in AgInS₂ by 3.3 Å, and another search could end elsewhere.", "The crystals have begun to react or mix, and the values include that. These atoms have lost at least half of their shortest bonds to their own crystal, and are bonded to the other: 1 Ag of AgInS₂ (from S to Sn) and 1 S of AgInS₂ (from Ag to Ca)."]}, "run_times": ["structure search with the learned potential PET-MAD and D3 (193 atoms): 693 s on 16 vCPUs (AMD EPYC).", "r²SCAN+rVV10 potentials and edges of a bulk crystal in our DFT code, 2 runs (5 to 8 atoms): 4 to 7 s each on 16 vCPUs (AMD EPYC).", "HSE06 band edges of a bulk crystal in our DFT code, 2 runs (5 to 8 atoms): 8 to 20 s each on 16 vCPUs (AMD EPYC).", "r²SCAN+rVV10 relaxation of a slab in our DFT code, 3 runs (88 to 193 atoms): 89 to 2,079 s each on 16 vCPUs (AMD EPYC, Intel Xeon).", "r²SCAN+rVV10 single point of a slab in our DFT code (193 atoms): 405 s on 60 vCPUs (AMD EPYC).", "r²SCAN+rVV10 single point of a slab in our DFT code, 2 runs (88 to 105 atoms): 141 to 158 s each on 16 vCPUs (AMD EPYC, Intel Xeon)."]}